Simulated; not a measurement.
{"reaction": "MoCp2 + Si(OH)(CH3)(OSiH3)2 → MoH(OSi(CH3)(OSiH3)2)Cp2", "site": "Si(OH)(CH3)(OSiH3)2 stands for a silanol beside a methyl. The surface is a low-k SiOCH.", "fragment": "MoCp2 is a fragment of the precursor MoH2Cp2, and the cost of making it is left out.", "what": "Oxidative addition. It breaks H–O, and makes Mo–H and Mo–O.", "abbreviations": {"Cp": "cyclopentadienyl, C5H5"}, "about": "In area-selective deposition, unwanted growth often starts at a few sites or flaws of the surface that should stay bare. This is one first reaction at such a site, of a precursor, a fragment of one, an inhibitor, a co-reactant or a by-product. The second reactant is a small molecule that stands for one site of a surface, and its other groups only cap the bonds that would go on into the solid. It's free in the gas, so it lacks the solid's stiffness, crowding and neighbouring sites, and a cap that bends round and binds can set a value or a trend. Each molecule is taken as a monomer, though some dimerise, as many of Al's do. The entropies and rates are those of two free molecules, so they don't give a chance of sticking to a surface. The reaction was listed by rule, so the same pair may react faster in another way, and its molecules may never have been made. A complex may be held by a cap, and needn't be the lowest. Formulas show which atoms were joined at the start, and no multiple bonds.", "method": {"program": "PySCF 2.15.1, in Gaussian basis sets with density fitting. Elements beyond Kr have scalar-relativistic core potentials, and lighter ones no relativity.", "search": "The learned potential OrbMol-v2 searched each molecule's shapes, conformers and spins. It sought the path from random guesses with the bonds half made, and by drawing the free molecules together, and followed each saddle down on both sides. Isomers of one complex are taken to interconvert freely.", "structures": "The lowest few forms of each molecule and the lowest path's saddles were relaxed in ωB97X-D3(BJ), in def2-TZVP with def2-SVP on C and H. So were that path's intermediates, and the reactants' complex and the deepest one where the potential binds them by over 34 kJ/mol, in one whole spin. That functional also gave the harmonic vibrations (by finite differences), the dipoles, the Mayer bond orders and the Hirshfeld charges, whose free atoms are spherical, spin-restricted Hartree–Fock ones.", "energies": "Single points on those structures in def2-TZVPD, with no counterpoise correction. ωB97M-V is the main method, and each molecule has the spin that is lowest in it. Open shells are unrestricted, and so is a singlet saddle, pair's complex or molecule with a partly filled d shell, where ωB97X-D3(BJ) finds that lower. Those states were tested for stability only in that functional, from which the others start. The d⁰ molecules of Cr, Ru and Os were tested too, unless a doubt says otherwise, but are taken as open shells only where all four functionals prefer that by 8 kJ/mol or more, since exact exchange favours it. Other singlet molecules are restricted and untested. r²SCAN has no exact exchange, and usually puts barriers too low. Spin–orbit coupling is left out, but for the levels of free O, OH and halogen atoms, which are from separate first-order PBE0 runs in our DFT code.", "thermal_terms": "Ideal gases at 1 bar, of rigid rotors with unscaled harmonic vibrations, each in one conformer. The entropy of modes under about 100 cm⁻¹ is damped by Grimme's formula. All the methods share these terms.", "rates": "Transition-state theory from the free reactants over each saddle, with Eckart's tunnelling. That is in series with their meeting, as hard spheres 5 Å across, and with the products' parting, by detailed balance with such a meeting (or for a single product, with its falling apart at kT/h). They're forward rates, in the limit of high pressure, with any complex in a steady state. An error of 10 kJ/mol changes one eightfold at 300 °C. The shared entropies' error can be tenfold too, and isn't in the spread."}, "known_errors": ["Against measurements on small molecules, ωB97M-V missed three of our five marks. Its reaction enthalpies are off by 7 kJ/mol on average (8%) in 27 cases with no transition metal, which passed, and by 20 (24%) in 14 with one, which missed. Its 16 rates of abstraction are off threefold on average, which passed. Its 12 other rates are off twentyfold, and their changes between like cases by 106%, which missed. The worst are its only two of transition metals: Ti(NMe2)4 with NH3 is ten million times too slow, for no known reason, and Fe(CO)4 with H2, which changes spin, 20,000 times too fast. Its 20 activation energies are off by 7 kJ/mol (42%), which missed. In that order CCSD(T), which lacks that Ti case, is off by 6%, 16%, elevenfold, eightfold and 21%. Four more cases have no calculated rate. Nearly all the rates are of silanes and germanes, and none is of Mo, W, Ru, Rh or Ir, nor of an exchange between centres, a silylation, an addition to an oxo or a transfer of O.", "In 47 random cases with a rate, most of them small, a separate search from other random starts gave one over ten times higher in 1 (2%), by 300,000 times, and over ten times lower in 2.", "DFT refines only the potential's lowest saddle for a stage, unless that fails. ", "No site's model was checked against a measurement on a surface. So a small difference between two sites may be chance."], "molecules": {"MoCp2": {"spin": "triplet", "other_spins_over_it_kJ_mol": {"singlet, as one determinant that mixes spins (⟨S²⟩ is 0.99 in ωB97M-V), so the pure spin's gap can be twice this": {"ωB97M-V": 22.6, "PW6B95-D3(BJ)": 20.4, "PBE0-D3(BJ)": 22.7, "r²SCAN-D4": 25.3}}, "charges_e": ["Mo +0.36"], "dipole_D": 0.05, "symmetry_number": 10}, "Si(OH)(CH3)(OSiH3)2": {"spin": "singlet", "reacting_bonds": ["H–O 0.96 Å, order 0.93"], "dipole_D": 0.54, "symmetry_number": 1}, "MoH(OSi(CH3)(OSiH3)2)Cp2": {"spin": "singlet", "reacting_bonds": ["Mo–H 1.66 Å, order 0.82", "Mo–O 2.07 Å, order 0.62"], "charges_e": ["Mo +0.51"], "dipole_D": 4.2, "symmetry_number": 1}}, "the_parted_bond_in_the_product": "H–O 2.46 Å, order 0.00", "reaction_enthalpy_at_298_K_kJ_mol": {"ωB97M-V": -114.3, "PW6B95-D3(BJ)": -129.9, "PBE0-D3(BJ)": -115.4, "r²SCAN-D4": -134.6, "range": "20.3 kJ/mol, 16% of their mean size", "signs": "agree"}, "of_which_zero_point_kJ_mol": 11.1, "reaction_entropy_at_298_K_J_mol_K": -236.2, "ωB97M-V_reaction_free_energy_at_1_bar_kJ_mol": {"100 °C": -26.5, "200 °C": -3.4, "300 °C": 19.5, "400 °C": 42.2}, "paths": [{"whole_spin": "singlet", "tries": 224, "path": "The lowest found. A lower one may exist.", "stages": [{"saddle_between": "the reactants' complex and the product, by descents on the potential, whose saddle is like this one", "imaginary_mode_cm-1": "1286i", "enthalpy_over_the_free_reactants_at_298_K_kJ_mol": {"ωB97M-V": 24.3, "PW6B95-D3(BJ)": 5.8, "PBE0-D3(BJ)": 17.1, "r²SCAN-D4": 3.7, "range": "20.6 kJ/mol, 162% of their mean size", "signs": "agree"}, "of_which_zero_point_kJ_mol": 0.9, "entropy_at_298_K_J_mol_K": -226.1, "parting": ["H–O 1.22 Å, order 0.40"], "forming": ["Mo–H 1.79 Å, order 0.45", "Mo–O 2.22 Å, order 0.27"], "charge_on_the_first_reactants_atoms_e": 0.19, "structure_Å": "Mo 0.00 0.00 0.00; C -0.29 1.20 -1.95; H -1.09 1.06 -2.68; C -0.29 2.12 -0.87; H -1.15 2.71 -0.56; C 0.95 2.07 -0.17; H 1.25 2.70 0.66; C 1.76 1.10 -0.83; H 2.79 0.84 -0.58; C 0.99 0.56 -1.92; H 1.34 -0.18 -2.64; C -0.69 -2.18 -0.40; H -1.42 -2.49 -1.14; C -0.93 -1.89 0.96; H -1.92 -1.89 1.41; C 0.29 -1.57 1.62; H 0.41 -1.36 2.69; C 1.34 -1.66 0.65; H 2.40 -1.53 0.84; C 0.73 -2.03 -0.60; H 1.26 -2.21 -1.53; C -3.44 2.20 3.00; H -2.71 2.73 3.63; H -3.75 2.88 2.19; H -4.32 1.96 3.62; Si -2.69 0.66 2.30; O -1.41 1.01 1.38; H -0.23 0.81 1.58; O -3.81 -0.14 1.39; Si -4.16 -0.16 -0.22; H -3.68 -1.42 -0.83; H -5.64 -0.10 -0.36; H -3.56 1.01 -0.91; O -2.27 -0.36 3.51; Si -3.04 -1.56 4.32; H -3.18 -2.76 3.46; H -2.21 -1.91 5.51; H -4.38 -1.12 4.77"}]}, {"whole_spin": "triplet", "tries": 224, "path": "The lowest found. A lower one may exist.", "stages": [{"saddle_between": "the reactants' complex and the product, by descents in DFT", "imaginary_mode_cm-1": "738i", "enthalpy_over_the_free_reactants_at_298_K_kJ_mol": {"ωB97M-V": 82.4, "PW6B95-D3(BJ)": 71.1, "PBE0-D3(BJ)": 75.5, "r²SCAN-D4": 56.9, "range": "25.5 kJ/mol, 36% of their mean size", "signs": "agree"}, "of_which_zero_point_kJ_mol": -0.7, "entropy_at_298_K_J_mol_K": -209.9, "parting": ["H–O 1.62 Å, order 0.11"], "forming": ["Mo–H 1.69 Å, order 0.69", "Mo–O 2.80 Å, order 0.20"], "charge_on_the_first_reactants_atoms_e": 0.55, "spin_on_them": 1.86, "structure_Å": "Mo 0.00 0.00 0.00; C -1.63 -0.06 1.63; H -2.62 -0.47 1.41; C -1.23 1.29 1.46; H -1.86 2.11 1.09; C 0.14 1.39 1.83; H 0.75 2.30 1.81; C 0.59 0.11 2.24; H 1.59 -0.15 2.58; C -0.51 -0.80 2.10; H -0.48 -1.86 2.37; C 0.87 1.09 -1.85; H 1.51 1.96 -1.74; C 1.30 -0.26 -1.90; H 2.32 -0.63 -1.81; C 0.14 -1.09 -2.02; H 0.15 -2.18 -2.11; C -1.00 -0.24 -2.06; H -2.04 -0.56 -2.14; C -0.56 1.11 -1.94; H -1.19 1.99 -1.92; C 3.75 -4.07 1.13; H 3.13 -4.96 0.95; H 4.39 -3.92 0.25; H 4.40 -4.27 2.00; Si 2.69 -2.57 1.42; O 1.75 -2.17 0.21; H 0.21 -1.67 0.15; O 1.86 -2.81 2.85; Si 2.33 -2.66 4.40; H 1.33 -3.35 5.26; H 3.67 -3.26 4.63; H 2.38 -1.23 4.81; O 3.72 -1.30 1.80; Si 4.16 -0.11 0.78; H 4.55 -0.64 -0.56; H 5.32 0.61 1.36; H 3.07 0.88 0.57"}], "lowest_complexes_found": [{"what": "the reactants' complex", "enthalpy_over_the_free_reactants_at_298_K_kJ_mol": {"ωB97M-V": -41.6, "PW6B95-D3(BJ)": -44.4, "PBE0-D3(BJ)": -44.2, "r²SCAN-D4": -41.9, "range": "2.8 kJ/mol, 7% of their mean size", "signs": "agree"}, "entropy_at_298_K_J_mol_K": -184.4, "parting": ["H–O 0.97 Å, order 0.87"], "forming": ["Mo–H 2.69 Å, order 0.05", "Mo–O 3.63 Å, order 0.00"], "charge_on_the_first_reactants_atoms_e": 0.08, "spin_on_them": 1.96}]}], "rates": {"whole_spin": "singlet", "°C": [100, 200, 300, 400], "log10_rate_constant_cm3_per_molecule_and_s": {"ωB97M-V": [-21.2, -20.4, -19.9, -19.5], "PW6B95-D3(BJ)": [-18.7, -18.5, -18.3, -18.1], "PBE0-D3(BJ)": [-20.2, -19.7, -19.3, -18.9], "r²SCAN-D4": [-18.5, -18.3, -18.1, -17.9], "range": [2.7, 2.1, 1.8, 1.6]}, "ωB97M-V_log10_chance_per_collision": [-11.5, -10.8, -10.4, -10.0], "ωB97M-V_limited_at_300_°C_by": "a saddle", "ωB97M-V_tunnelling_factor_at_the_highest_saddle": [3.0, 1.9, 1.6, 1.4]}, "doubts": ["Some of these results are doubtful; see the notes after them."], "notes_on_the_results": {"doubts": ["The rate is the singlet path's, which the reactants in their lowest spins can reach only by a change of spin. That crossing wasn't calculated, and can make it far slower.", "The triplet path, which the reactants enter with no crossing, gives a log10 rate constant of -24.5 at 300 °C in ωB97M-V, which is what would remain if they never crossed on the way in."]}, "run_times": ["search over shapes, conformers and spins, with the learned potential OrbMol-v2, 2 runs (17 to 21 atoms): 109 to 271 s each on 4 vCPUs (AMD EPYC).", "ωB97X-D3(BJ) relaxations and vibrations, and single points in four functionals, in PySCF, 2 runs (17 to 21 atoms): 1,464 to 5,452 s each on 8 vCPUs (AMD EPYC).", "search over shapes, conformers and spins, with the learned potential OrbMol-v2 (38 atoms): 943 s on 16 vCPUs (AMD EPYC).", "ωB97X-D3(BJ) relaxations and vibrations, and single points in four functionals, in PySCF (38 atoms): 11,718 s on 32 vCPUs (AMD EPYC).", "search for a reaction's path, with the learned potential OrbMol-v2, 4 runs (38 atoms): 1,819 to 2,543 s each on 16 vCPUs (AMD EPYC).", "ωB97X-D3(BJ) saddle search and vibrations, and single points in four functionals, in PySCF, 2 runs (38 atoms): 7,299 to 41,642 s each on 32 vCPUs (AMD EPYC).", "ωB97X-D3(BJ) relaxation of a complex, its vibrations, and single points in four functionals, in PySCF (38 atoms): 14,878 s on 32 vCPUs (AMD EPYC)."]}